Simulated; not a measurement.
{"material": "Fm-3m HfN(100) on R-3m CuInO₂(01-12)", "family": "metals on semiconductors and insulators", "design": {"substrate": "CuInO2", "film": "HfN", "fit": 1}, "method": "One abrupt interface between two stoichiometric slabs in vacuum, at 0 K, with the film strained to the substrate. Indices are on the axes of each space group's standard setting. Each crystal was relaxed beforehand in r²SCAN+rVV10 in VASP. The learned potential PET-MAD ranked its faces and endings, and with D3 chose the arrangement, and but for magnetic metals and some other magnets set the film's thinning and inner displacements and each slab's far face, which DFT holds as they are. r²SCAN+rVV10 in our DFT code (PAW, 480 eV, dipole correction) relaxed up to 6 Å on each side of the interface, and the same atoms of each slab alone, for up to three pairs of endings. The values are those of the pair with the highest work of separation less the cost of its two cuts, which is the potential's less what the bare slabs gain in DFT. Band edges are those of the unstrained bulk crystals in HSE06, plus any spin–orbit shift from r²SCAN in VASP, lined up by the atoms' potentials in each slab's middle, and followed to the interface along any field there.", "check_against_measurements": {"summary": "The barriers were compared with published measurements on 249 pairs, whatever face was measured and with a pair's two barriers related by its measured gap, and were 0.45 eV off for electrons and 0.53 for holes (root mean square), with the largest misses on wide gaps. Their differences between two substrates under one metal beat predicting none, though for electrons only narrowly without the gaps of over 5 eV, but those between two metals on one substrate didn't: they were 0.44 eV off against 0.38, though 70% of those measured at 0.2 eV or more had the right sign. The works were compared with those of 62 pairs, mostly from liquid drops on ceramics or glass and then raised by 28% (the median by which the solid metals' calculated surface energies exceed their liquids' measured surface tensions), and were 0.76 J/m² too high on average, most of all on nitrides, SiC and diamond, and their differences were worse than predicting none (1.04 against 0.54 J/m²). The dipole is unchecked. Where two metals' barriers were calculated to differ by 0.65 eV or more, the measured difference was typically a third of that, so a ranking of metals is the calculation's, and may not hold in real contacts. The 25 electron barriers that were calculated at 0.6 eV or less, with 1.5 eV or more for holes, were 0.5 eV too low on average. About a fifth of the library was added after this comparison: most of its magnets, ordered alloys and semimetals, every crystal of over 24 atoms, and those with Pr, Nd or a noble gas. Eleven electron barriers with those metals, seven of them Cr's, were then 0.77 eV off, or 0.43 without Cr on BN, which was 2.2 eV too low. Three more were stopped unfinished.", "properties": {"electron barrier": {"bar": "missed, with an error in a change of substrate of 0.63 eV, against a bar of 0.40 and 1.31 for predicting no change", "least_change_taken_as_resolved": "0.65 eV"}, "hole barrier": {"bar": "missed, with an error in a change of substrate of 0.80 eV, against a bar of 0.40 and 1.71 for predicting no change", "least_change_taken_as_resolved": "0.8 eV"}}, "failed": {"a barrier's change between two metals on one substrate": "an error of 0.44 eV, against a bar of 0.40 and 0.38 for predicting no change", "work of separation": "an error in a change of 1.04 J/m², against a bar of 0.45 and 0.54 for predicting no change"}}, "known_limit": "Against measurements of liquid metals on crystals with a gap, this method's works of separation did worse than predicting no change. They are those of ideal, clean faces, and can be many times the measured ones, above all on diamond, SiC and nitrides. Our DFT code often warns that a k-mesh, which is shifted off Γ, lacks the crystal's symmetry. For 107 bulk crystals with that warning, the HSE06 gaps were within 0.1 eV of VASP's. Its effect on the slabs is untested.", "warnings": ["Nothing tests how far the two crystals would react in time, or whether this interface could be grown. Other faces, endings or oxygen contents can give very different values."], "caution": "Some of these results are doubtful; see the notes after them.", "substrate": {"formula": "CuInO2", "space_group": "R-3m", "lattice_lengths_A": [3.299, 3.299, 17.358], "face": "(01-12)", "cells_in_the_ending": 1, "outer_planes_before_relaxing": "O, CuIn at 0.6 Å, O at 1.1 Å, O at 2.7 Å", "on_the_relaxed_bare_face": "each element's outermost atom lies at a depth of 0.0 Å for O, 0.6 Å for Cu and 0.6 Å for In", "hse06_gap_eV": 1.69, "r2scan_rvv10_gap_without_spin_orbit_coupling_eV": 0.66, "spin_orbit_coupling_included": true, "bare_ionisation_energy_eV": 5.67, "bare_electron_affinity_eV": 3.98}, "film": {"formula": "HfN", "space_group": "Fm-3m", "lattice_lengths_A": [4.514, 4.514, 4.514], "face": "(100)", "cells_in_the_ending": 1, "outer_planes_before_relaxing": "HfN, HfN at 2.3 Å", "on_the_relaxed_bare_face": "each element's outermost atom lies at a depth of 0.0 Å for N and 0.2 Å for Hf", "note": "The lattice lengths are the unstrained crystal's, and the bare levels the strained film's.", "bare_work_function_eV": 2.23}, "fit": "2 cells of HfN(100) on 1 of CuInO₂(01-12), with [011] along [2-1-10], in 20.1 Å² and 60 atoms; the film is strained by +3.4% and −4.6% in the plane and +0.3% along its normal", "values": {"electron_barrier_eV": -0.22, "hole_barrier_eV": 1.91, "work_of_separation_J_per_m2": 2.14, "shortest_distance_across_A": 2.13, "interface_dipole_eV": -1.53}, "standard_errors": {"electron_barrier_eV": 0.22, "hole_barrier_eV": 0.22, "interface_dipole_eV": 0.22}, "definitions": {"electron_barrier_eV": "The substrate's conduction edge less the Fermi level.", "hole_barrier_eV": "The Fermi level less the substrate's valence edge.", "work_of_separation_J_per_m2": "The energy to part the interface into two relaxed slabs, with the film still strained.", "shortest_distance_across_A": "The shortest distance between an atom of the substrate and one of the film.", "interface_dipole_eV": "How far joining raises the film's levels against the substrate's, from where a common vacuum level puts them.", "standard_errors": "Rough allowances for tied endings, a field in a slab, charge in r²SCAN's bands or a semimetal's gap on the k-mesh. They aren't statistical, and leave out the method's own error."}, "search": ["the learned potential PET-MAD, with D3's dispersion, relaxed 32 placings, and has a work of separation of 2.06 J/m² for this one", "CuInO₂ ends, before relaxing and in one cell of its face, in O, CuIn at 0.6 Å, O at 1.1 Å, O at 2.7 Å", "HfN ends, before relaxing and in one cell of its face, in HfN, HfN at 2.3 Å"], "other_endings": [], "bonding": "shortest distance across 2.13 Å (Hf–O, the film's atom first); contacts within 1.17 times their covalent radii and 0.7 Å of both atoms' shortest: Hf–O 5.0 per nm² at 2.13 Å, N–In 5.0 per nm² at 2.47 Å, Hf–Cu 5.0 per nm² at 3.15 Å", "structure": {"cell_A": [[3.299, 0.0, 0.0], [0.0, 6.091, 0.0], [0.0, 0.0, 50.4]], "symbols": "O Cu In O O Cu In O O Cu In O O Cu In O O Cu In O O Cu In O O Cu In O O Cu In O O Cu In O Hf N Hf N Hf N Hf N Hf N Hf N Hf N Hf N Hf N Hf N Hf N Hf N", "substrate_atoms": 36, "positions_from_the_learned_potential_A": [[3.3, 0.64, 7.14], [0.0, 5.0, 7.73], [1.65, 1.77, 7.74], [0.0, 3.21, 8.16], [1.65, 1.6, 9.88], [1.65, 5.95, 10.45], [3.3, 2.92, 10.35], [1.65, 4.2, 10.94], [3.3, 2.47, 12.5], [3.3, 0.73, 13.07], [1.65, 3.78, 13.07], [3.3, 5.08, 13.64], [1.65, 3.36, 15.21], [1.65, 1.62, 15.78], [3.3, 4.67, 15.78], [1.65, 5.98, 16.35], [3.3, 4.26, 17.92], [3.3, 2.52, 18.5], [1.65, 5.56, 18.5], [3.3, 0.78, 19.07], [1.65, 5.15, 20.64], [1.65, 3.41, 21.21], [3.3, 0.37, 21.21], [1.65, 1.67, 21.78], [3.3, 6.04, 23.35], [3.3, 4.3, 23.92], [1.65, 1.26, 23.92], [0.0, 2.57, 24.5], [1.65, 0.88, 26.1], [1.65, 5.25, 26.74], [3.3, 2.19, 26.61], [1.65, 3.47, 27.21], [3.3, 1.74, 28.85], [3.3, 6.01, 29.02], [1.65, 3.05, 29.32], [3.3, 4.34, 29.77], [1.65, 2.9, 43.07], [0.0, 4.43, 43.26], [3.3, 4.43, 40.9], [1.65, 2.9, 40.93], [1.65, 2.9, 38.65], [3.3, 4.43, 38.65], [3.3, 4.42, 36.38], [1.65, 2.9, 36.41], [1.65, 2.91, 34.14], [0.0, 4.42, 34.13], [3.3, 4.46, 31.88], [1.65, 2.88, 31.77], [1.65, 5.95, 43.07], [0.0, 1.38, 43.26], [3.3, 1.38, 40.9], [1.65, 5.95, 40.93], [1.65, 5.95, 38.65], [3.3, 1.38, 38.65], [3.3, 1.38, 36.37], [1.65, 5.95, 36.43], [1.65, 5.94, 34.16], [3.3, 1.38, 34.1], [0.0, 1.35, 31.96], [1.65, 5.96, 31.88]], "relaxed_positions_A": [[3.3, 0.64, 7.14], [0.0, 5.0, 7.73], [1.65, 1.77, 7.74], [0.0, 3.21, 8.16], [1.65, 1.6, 9.88], [1.65, 5.95, 10.45], [3.3, 2.92, 10.35], [1.65, 4.2, 10.94], [3.3, 2.47, 12.5], [3.3, 0.73, 13.07], [1.65, 3.78, 13.07], [3.3, 5.08, 13.64], [1.65, 3.36, 15.21], [1.65, 1.62, 15.78], [3.3, 4.67, 15.78], [1.65, 5.98, 16.35], [3.3, 4.26, 17.92], [3.3, 2.52, 18.5], [1.65, 5.56, 18.5], [3.3, 0.78, 19.07], [1.65, 5.15, 20.64], [1.65, 3.41, 21.21], [3.3, 0.37, 21.21], [1.65, 1.67, 21.78], [3.3, 6.04, 23.35], [3.3, 4.3, 23.92], [1.65, 1.26, 23.92], [0.0, 2.57, 24.5], [1.65, 0.87, 26.1], [1.65, 5.23, 26.67], [3.3, 2.18, 26.61], [1.65, 3.48, 27.21], [3.3, 1.76, 28.85], [3.3, 6.06, 29.15], [1.65, 3.07, 29.32], [3.3, 4.36, 29.8], [1.65, 2.89, 43.1], [0.01, 4.41, 43.29], [3.3, 4.41, 40.93], [1.65, 2.89, 40.96], [1.65, 2.89, 38.68], [3.3, 4.41, 38.68], [3.3, 4.41, 36.39], [1.65, 2.89, 36.45], [1.65, 2.89, 34.19], [-0.0, 4.41, 34.14], [3.3, 4.45, 31.92], [1.65, 2.87, 31.79], [1.65, 5.93, 43.1], [0.01, 1.37, 43.29], [3.3, 1.37, 40.93], [1.65, 5.93, 40.96], [1.65, 5.93, 38.68], [3.3, 1.37, 38.68], [3.3, 1.37, 36.38], [1.65, 5.93, 36.47], [1.65, 5.93, 34.2], [3.3, 1.37, 34.11], [-0.0, 1.34, 31.98], [1.65, 5.94, 31.94]], "largest_force_eV_per_A": 0.05}, "notes_on_the_results": {"warnings": ["The Fermi level has reached r²SCAN's own conduction band, whose carriers hold it back, so the barriers are less sure. The edges are read just behind the relaxed atoms.", "A negative barrier's size isn't reliable, since the edges were corrected after the charge had settled, and the k-mesh misses the band's extremum. It means that there is little or no barrier, and that the other is about the gap."]}, "run_times": ["structure search with the learned potential PET-MAD and D3 (60 atoms): 83 s on 16 vCPUs (Intel Xeon).", "r²SCAN+rVV10 potentials and edges of a bulk crystal in our DFT code (4 atoms): 5 s on 16 vCPUs (AMD EPYC).", "HSE06 band edges of a bulk crystal in our DFT code (4 atoms): 9 s on 16 vCPUs (AMD EPYC).", "r²SCAN+rVV10 relaxation of a slab in our DFT code, 3 runs (24 to 60 atoms): 44 to 160 s each on 16 vCPUs (AMD EPYC, Intel Xeon).", "r²SCAN+rVV10 single point of a slab in our DFT code, 3 runs (24 to 60 atoms): 31 to 192 s each on 16 vCPUs (AMD EPYC, Intel Xeon)."]}